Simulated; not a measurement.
{"title": "Ni dissolved in ordered TiAlN₂", "series": ["Guests in ordered TiAlN₂, between the sites", "Guests in ordered TiAlN₂, on the Al site", "Guests in ordered TiAlN₂, on the N site", "Guests in ordered TiAlN₂, on the Ti site", "Ni in conducting nitrides, between the sites", "Ni in conducting nitrides, on a metal's site", "Ni in conducting nitrides, on a non-metal's site"], "method": "Plane-wave PAW DFT in our DFT code, in a neutral periodic cell of the ideal crystal, of fixed size, at 0 K, with no zero-point energy or spin–orbit coupling. The learned potential PET-OMat-S 1.0 proposed starting structures, and gives none of the values. r²SCAN relaxed them with quicker settings: a 2×2×2 k-mesh, a smearing of 0.2 eV, coarser grids, larger cores for a host's late metals, and plane waves that fade out around 390 eV. r²SCAN's energies are single points at those structures, on a 6×6×6 mesh (interpolated from a coarser one) with that cutoff at 510 eV and a search for lower electronic and magnetic states, and are extrapolated from a smearing of 0.1 eV to none. PBEsol, RPBE and optB86b-vdW gave single points on the coarse mesh, with spin only where r²SCAN has moments and with those structures stretched to each one's own lattice, and take r²SCAN's correction for the mesh.", "definitions": "A solution energy is that of putting one guest atom in the crystal, and is positive where that costs energy. The guest comes from face-centred cubic Ni, whose atoms' moments, in μB, are 0.7 in r²SCAN, 0.6 in PBEsol, 0.7 in RPBE and 0.6 in optB86b-vdW. A removed host atom joins its own pure element (hexagonal close-packed Ti; face-centred cubic Al; N₂ gas), so energies for different sites aren't for one equilibrium. A relaxation volume is by how much the defect would swell the crystal at a fixed shape (which the bulk modulus also assumes), from the cell's pressure. The strain energy is roughly what that swelling would take off the solution energy, and hasn't been taken off.", "known_errors": "These solution energies haven't been checked against measurements. In tests, a final mesh 1.6 times as dense moved 9 solution energies by 0.03 eV on average (0.9% of their size, and 0.06 eV at most). Cells of twice the size moved 15 solution energies by 0.05 eV on average (1.4% of their size, and 0.19 eV at most). VASP in our DFT code's place moved 9 solution energies by 0.01 eV on average (0.3% of their size, and 0.03 eV at most).", "host": {"name": "ordered TiAlN₂", "structure": "rock salt with its two metals in the γ-LiFeO₂ order, as a model of the random alloy", "space_group": "I4_1/amd (141)", "r²SCAN lattice constants, Å": [4.155, 4.155, 8.316], "r²SCAN bulk modulus, GPa": 278, "supercell": "128 sites, at least 11.75 Å from their images", "formation energy, eV per atom": {"r²SCAN": -1.56, "PBEsol": -1.51, "RPBE": -1.14, "optB86b-vdW": -1.54}, "r²SCAN mean Bader charges, e": {"Ti": 1.85, "Al": 2.54, "N": -2.19}}, "sites": {"on the Ti site": {"solution energy, eV": {"against pure Ti": {"r²SCAN": 3.53, "PBEsol": 4.35, "RPBE": 3.85, "optB86b-vdW": 4.23}}, "agreement": "r²SCAN, PBEsol, RPBE and optB86b-vdW put it from 3.53 to 4.35 eV, a spread of 23% of r²SCAN's value.", "in r²SCAN": {"guest's nearest atoms' distances, Å": {"N": [2.1, 2.1, 2.1, 2.1, 2.19, 2.19]}, "guest's Bader charge, e": 1.08, "guest's Bader volume, Å³": 8.3, "guest's moment, μB": 1.5, "relaxation volume, Å³": -0.7, "those distances in the perfect crystal, Å": {"N": [2.08, 2.08, 2.08, 2.08, 2.18, 2.18]}, "guest's distance from the site, Å": 0.0, "largest move of a host atom, Å": 0.06, "strain energy of the fixed cell, eV": 0.0, "atoms around the guest (x y z from it, Å)": "N 0.00 2.09 -0.08; N 0.00 -2.09 -0.08; N 2.10 0.00 0.08; N -2.10 0.00 0.08; N 0.00 0.00 2.19; N 0.00 0.00 -2.19; Al 2.04 2.04 0.00; Al 2.04 -2.04 0.00; Al -2.04 2.04 0.00; Al -2.04 -2.04 0.00; Al -2.05 0.00 2.06; Al 2.05 0.00 2.06; Al 0.00 2.05 -2.06; Al 0.00 -2.05 -2.06; Ti 0.00 2.09 2.11; Ti 0.00 -2.09 2.11; Ti -2.09 0.00 -2.11; Ti 2.09 0.00 -2.11"}}, "on the Al site": {"solution energy, eV": {"against pure Al": {"r²SCAN": 2.51, "PBEsol": 3.16, "RPBE": 2.8, "optB86b-vdW": 3.12}}, "agreement": "r²SCAN, PBEsol, RPBE and optB86b-vdW put it from 2.51 to 3.16 eV, a spread of 26% of r²SCAN's value.", "in r²SCAN": {"guest's nearest atoms' distances, Å": {"N": [2.06, 2.06, 2.15, 2.15, 2.15, 2.16]}, "guest's Bader charge, e": 1.06, "guest's Bader volume, Å³": 8.2, "guest's moment, μB": 1.48, "relaxation volume, Å³": 1.3, "those distances in the perfect crystal, Å": {"N": [1.98, 1.98, 2.08, 2.08, 2.08, 2.08]}, "guest's distance from the site, Å": 0.0, "largest move of a host atom, Å": 0.08, "strain energy of the fixed cell, eV": 0.0, "atoms around the guest (x y z from it, Å)": "N 0.00 0.00 2.06; N 0.00 0.00 -2.06; N -2.15 0.00 -0.11; N 2.15 0.00 -0.11; N 0.00 2.15 0.10; N 0.00 -2.15 0.10; Ti -2.07 0.00 2.05; Ti 2.07 0.00 2.05; Ti -2.06 2.06 0.00; Ti -2.06 -2.06 0.00; Ti 2.06 2.06 0.00; Ti 2.06 -2.06 0.00; Ti 0.00 2.07 -2.06; Ti 0.00 -2.07 -2.06; Al 2.06 0.00 -2.08; Al -2.06 0.00 -2.08; Al 0.00 2.06 2.08; Al 0.00 -2.06 2.08"}}, "on the N site": {"solution energy, eV": {"against pure N": {"r²SCAN": 7.34, "PBEsol": 6.81, "RPBE": 6.11, "optB86b-vdW": 6.83}}, "agreement": "r²SCAN, PBEsol, RPBE and optB86b-vdW put it from 6.11 to 7.34 eV, a spread of 17% of r²SCAN's value.", "in r²SCAN": {"guest's nearest atoms' distances, Å": {"Ti": [2.12, 2.12, 2.2], "Al": [2.24, 2.25, 2.25]}, "guest's Bader charge, e": -1.87, "guest's Bader volume, Å³": 16.1, "guest's moment, μB": 0.0, "relaxation volume, Å³": 10.4, "those distances in the perfect crystal, Å": {"Al": [1.98, 2.08, 2.08], "Ti": [2.08, 2.08, 2.18]}, "guest's distance from the site, Å": 0.17, "largest move of a host atom, Å": 0.19, "strain energy of the fixed cell, eV": 0.08, "atoms around the guest (x y z from it, Å)": "Ti 2.12 0.00 0.12; Ti -2.12 0.00 0.12; Ti 0.00 0.00 -2.20; Al 0.00 0.00 2.24; Al 0.00 -2.25 0.08; Al 0.00 2.25 0.08; N 0.00 2.12 -1.97; N 0.00 -2.12 -1.97; N 2.08 0.00 -2.13; N -2.08 0.00 -2.13; N 2.11 -2.11 -0.02; N 2.11 2.11 -0.02; N -2.11 -2.11 -0.02; N -2.11 2.11 -0.02; N 0.00 2.14 2.09; N 0.00 -2.14 2.09; N 2.12 0.00 2.28; N -2.12 0.00 2.28"}}, "added, as an interstitial": {"solution energy, eV": {"r²SCAN": 6.25, "PBEsol": 6.0, "RPBE": 5.79, "optB86b-vdW": 5.96}, "agreement": "r²SCAN, PBEsol, RPBE and optB86b-vdW put it from 5.79 to 6.25 eV, a spread of 7% of r²SCAN's value.", "in r²SCAN": {"form": "The guest lies off the sites, 1.51 Å from the nearest.", "guest's nearest atoms' distances, Å": {"N": [1.82, 1.82, 2.19, 2.19], "Al": [2.07, 2.07], "Ti": [2.27, 2.27]}, "guest's Bader charge, e": -0.29, "guest's Bader volume, Å³": 10.3, "guest's moment, μB": 0.0, "relaxation volume, Å³": 17.6, "atoms around the guest (x y z from it, Å)": "N 1.33 -0.53 -1.12; N -1.33 -0.53 1.12; Al 1.42 -0.75 1.31; Al -1.42 -0.74 -1.31; N 1.06 1.53 1.15; N -1.06 1.53 -1.15; Ti 1.14 1.58 -1.16; Ti -1.14 1.58 1.16; Ti 1.03 -2.53 -1.01; Ti -1.03 -2.53 1.01; N -1.09 -2.64 -1.18; N 1.09 -2.65 1.18; N -1.05 -0.56 -3.11; N 1.05 -0.56 3.11; Ti 1.08 -0.55 -3.16; Ti -1.08 -0.55 3.16; N 3.23 -0.56 0.96; N -3.23 -0.56 -0.96; Al 3.21 -0.56 -1.05; Al -3.21 -0.56 1.05", "strain energy of the fixed cell, eV": 0.23}}}, "run_times": ["r²SCAN relaxation of the perfect supercell, in our DFT code (128 atoms): 61 s on 16 vCPUs (AMD EPYC).", "r²SCAN single points at the full cutoff, on the fine mesh with a search for lower electronic states, and on the coarse mesh, in our DFT code, 7 runs (128 to 129 atoms): 650 to 2,220 s each on 16 vCPUs (AMD EPYC, Intel Xeon).", "single points in PBEsol, RPBE, optB86b-vdW, in our DFT code, 5 runs (128 to 129 atoms): 77 to 670 s each on 8 vCPUs (AMD EPYC, Intel Xeon).", "relaxations of a reference crystal or molecule in each functional, in our DFT code, 10 runs (1 to 8 atoms): 4 to 107 s each on 8 vCPUs (AMD EPYC).", "a search for single sites' forms with the learned potential PET-OMat-S 1.0, which only proposes structures, 3 runs (128 atoms): 44 to 114 s each on 4 vCPUs (AMD EPYC, Intel Xeon).", "r²SCAN relaxations of one site, in our DFT code, 3 runs (128 atoms): 125 to 336 s each on 8 vCPUs (AMD EPYC).", "a search for forms and paths with the learned potential PET-OMat-S 1.0, which only proposes structures (129 atoms): 490 s on 8 vCPUs (AMD EPYC).", "a stretch of the search for the lowest path, which is many r²SCAN relaxations and elastic bands, in our DFT code (129 atoms): 1,037 s on 16 vCPUs (AMD EPYC).", "single points in HSE06, in our DFT code (129 atoms): 41 s on one H200."]}